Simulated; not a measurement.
{"formula": "CmHI2", "space_group": "R3m", "property": "magnetic ground state among collinear orders", "method": {"name": "r²SCAN+rVV10", "program": "dft", "known_error": "On compounds of Ce, Yb and the actinides in our tests, it told rightly whether a magnet has a net moment or is an antiferromagnet in 29 of 41, and gave moments to 30 of 43 that have no magnetic order."}, "notes": ["The moments are spins alone, and a site's is that within a sphere whose radius is about 0.4 of its atom's shortest bond.", "The values with spin–orbit coupling rest on a further run, with no atom moved and the spins started along c. All the others leave it out.", "Nearly all the compounds of Cm from which the hull is built are copies of like elements' compounds, so a missing competing phase is likelier than usual.", "The gap of a halide in r²SCAN+rVV10 is typically 25 to 35% too narrow, by our tests.", "With spin–orbit coupling a gap in r²SCAN+rVV10 is usually too narrow, so it needn't be nearer the real one than the gap without.", "The nearest spins form triangles, whose three spins can't all be opposed. So a non-collinear order, which this search leaves out, may be lower."], "caution": "Some of these results are doubtful; see the notes after them.", "structure": {"cell": {"a": 4.049, "c": 23.263}, "sites": [["Cm", "3a", 0, 0, 0], ["H", "3a", 0, 0, 0.3333], ["I", "3a", 0, 0, 0.5744], ["I", "3a", 0, 0, 0.7588]], "relaxed_in": "r²SCAN+rVV10", "starting_structure": "a guess, made by putting other elements into another crystal's structure, with its cell estimated from like compounds, by learned potentials and a fit to DFT's volumes"}, "values": {"magnetic_order": "antiferromagnetic", "kind_of_order_is_decided_in_this_method": true, "net_moment_μB_per_formula_unit": 0.0, "site_moments_μB": {"Cm": [6.39, -6.39]}, "with_spin_orbit": {"sizes_of_spin_moments_μB": {"Cm": 6.22}}, "without_it_on_the_same_k_points": {"sizes_of_spin_moments_μB": {"Cm": 6.39}}, "list_of_orders": [{"order": "the ground state's order (spins opposed in 2/3 of the Cm–Cm pairs at 4.05 Å, 1/3 at 7.02 Å and 1/3 at 8.10 Å)", "energy_meV_per_magnetic_atom": -4.3}, {"order": "spins opposed in 2/3 of the Cm–Cm pairs at 4.05 Å, 2/3 at 7.02 Å and 1/3 at 8.10 Å", "energy_meV_per_magnetic_atom": -4.3}, {"order": "spins opposed in 2/3 of the Cm–Cm pairs at 4.05 Å, 2/3 at 7.02 Å and 2/3 at 8.10 Å", "energy_meV_per_magnetic_atom": -4.2}, {"order": "spins opposed in none of the Cm–Cm pairs at 4.05 Å, none at 7.02 Å and all at 8.10 Å", "energy_meV_per_magnetic_atom": -0.3}, {"order": "parallel spins", "energy_meV_per_magnetic_atom": 0}]}, "ground_state": {"method": "r²SCAN+rVV10", "program": "dft", "energy_above_hull_meV_per_atom": 0}, "notes_on_the_results": {"notes": ["By their coarse meshes of k-points, the list's energies can be several meV off.", "Spins are opposed in 2/3 of the Cm–Cm pairs at 4.05 Å. The spins form (110) layers 2.0 Å apart, two up and two down.", "This is the lowest state found from five collinear starts. The list's distances and energies, per Cm, are from rougher runs with fewer k-points, on the structure relaxed from parallel spins. With the two compared states relaxed and with the full k-points, this state lies 4.4 meV per Cm below parallel spins."]}}